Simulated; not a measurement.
{"material": "amorphous Si₆₂Al₃₈ oxynitride with 7% N", "family": "silicate, aluminate and oxynitride glasses", "design": {"Al": 38, "Mg": 0, "Sr": 0, "La": 0, "Y": 0, "Sc": 0, "Ta": 0, "Ti": 0, "nitrogen": 7}, "nominal_atomic_percent": {"Si": 22.55, "Al": 13.82, "O": 59.17, "N": 4.45}, "method": "One small cell of this glass, which a learned potential quenched from the melt. r²SCAN in the DFT code relaxed the atoms without spin, in a cell whose volume the potential had set, and HSE06 was run on the result. A gap lies between a cell's highest filled and lowest empty levels at Γ, so tail and defect states count. The formation energy is from the elements' crystals and O₂ and N₂ molecules, with no correction. The quench is many orders of magnitude faster than any real melt's, and the glass has no hydrogen or pores, so a deposited film may be denser or lighter. This composition may crystallise, unmix or lose nitrogen when it is really melted.", "check_against_measurements": "None of these values has been checked against measurements.", "atoms_in_the_cell": {"Al": 11, "N": 3, "O": 48, "Si": 18}, "shows_crystalline_order": false, "formation_energy_ev_per_atom": -2.844, "r2scan_gap_ev": 4.213, "hse06_gap_ev": 5.183, "relaxation": {"converged": true, "steps": 6, "energy_change_ev": -0.077, "largest_force_left_ev_per_angstrom": 0.053}, "structure_from_the_learned_potential": {"cubic_cell_side_angstrom": 10.254, "positions_angstrom": {"Al": [[0.549, 0.196, 5.093], [2.856, 6.437, 3.307], [6.885, 0.417, 5.02], [10.195, 3.548, 5.464], [2.424, 4.523, 5.941], [8.011, 6.153, 5.565], [0.564, 5.587, 8.323], [3.689, 2.03, 1.387], [3.625, 5.392, 8.535], [3.815, 0.197, 5.742], [0.977, 1.811, 1.135]], "N": [[9.91, 1.722, 5.664], [7.157, 4.066, 10.231], [8.714, 5.242, 1.862]], "O": [[9.43, 1.421, 8.353], [1.898, 3.108, 5.073], [0.823, 4.604, 6.815], [7.939, 9.441, 4.376], [2.059, 5.229, 9.405], [2.419, 3.149, 0.748], [6.773, 6.625, 6.674], [3.632, 2.187, 3.122], [6.603, 4.446, 3.605], [0.837, 6.797, 2.978], [8.275, 8.329, 8.015], [9.616, 2.911, 0.374], [3.374, 8.871, 9.671], [7.521, 0.566, 6.65], [3.388, 9.402, 7.01], [9.073, 8.293, 2.199], [1.039, 1.866, 2.886], [5.209, 2.225, 0.711], [7.63, 6.759, 3.793], [9.361, 7.171, 5.838], [4.085, 9.706, 1.888], [0.501, 7.306, 8.009], [8.312, 4.327, 5.539], [10.076, 0.58, 0.547], [2.854, 5.648, 4.786], [0.029, 4.521, 3.99], [7.47, 1.404, 10.042], [6.798, 6.632, 9.36], [4.697, 5.051, 9.802], [3.127, 5.65, 1.758], [2.487, 0.818, 0.696], [5.645, 2.679, 8.439], [5.138, 9.962, 4.524], [5.602, 8.585, 8.162], [1.555, 8.689, 1.422], [4.391, 1.68, 6.357], [3.6, 6.931, 7.857], [0.549, 9.28, 3.858], [9.491, 5.149, 9.315], [0.765, 4.854, 1.352], [10.049, 9.643, 6.641], [5.87, 3.779, 6.033], [3.645, 4.101, 7.267], [6.342, 8.649, 2.551], [7.034, 2.02, 4.394], [3.901, 7.794, 3.53], [2.315, 0.626, 4.861], [6.157, 6.027, 1.562]], "Si": [[4.859, 8.991, 3.138], [0.424, 8.391, 2.575], [9.645, 8.067, 7.148], [4.919, 2.992, 7.051], [6.342, 2.584, 9.914], [6.971, 3.523, 4.891], [9.086, 0.879, 6.865], [8.814, 4.407, 0.298], [7.792, 8.379, 3.211], [6.84, 7.541, 8.015], [9.074, 1.454, 9.923], [2.263, 2.037, 3.925], [3.958, 8.459, 8.164], [2.246, 4.775, 0.763], [7.235, 5.543, 2.635], [2.854, 9.479, 0.813], [6.16, 5.476, 0.015], [10.241, 5.345, 2.66]]}}, "structure_relaxed_by_dft": {"cubic_cell_side_angstrom": 10.254, "positions_angstrom": {"Al": [[0.536, 0.205, 5.094], [2.901, 6.42, 3.325], [6.886, 0.418, 5.027], [10.195, 3.545, 5.459], [2.422, 4.525, 5.943], [7.989, 6.151, 5.578], [0.568, 5.614, 8.328], [3.692, 2.03, 1.385], [3.642, 5.384, 8.55], [3.807, 0.192, 5.742], [0.951, 1.802, 1.138]], "N": [[9.887, 1.72, 5.668], [7.174, 4.067, 10.233], [8.707, 5.233, 1.866]], "O": [[9.422, 1.401, 8.354], [1.9, 3.121, 5.054], [0.831, 4.62, 6.82], [7.94, 9.437, 4.385], [2.067, 5.236, 9.415], [2.408, 3.148, 0.764], [6.756, 6.645, 6.674], [3.634, 2.193, 3.117], [6.582, 4.44, 3.597], [0.841, 6.791, 2.973], [8.278, 8.322, 8.003], [9.613, 2.893, 0.367], [3.382, 8.883, 9.676], [7.507, 0.565, 6.658], [3.372, 9.392, 7.008], [9.088, 8.314, 2.206], [1.024, 1.864, 2.887], [5.204, 2.23, 0.701], [7.62, 6.761, 3.779], [9.358, 7.138, 5.848], [4.096, 9.728, 1.888], [0.518, 7.327, 8.005], [8.298, 4.33, 5.533], [10.06, 0.565, 0.544], [2.891, 5.659, 4.816], [0.037, 4.533, 3.993], [7.46, 1.4, 10.039], [6.779, 6.64, 9.344], [4.716, 5.02, 9.807], [3.113, 5.627, 1.776], [2.475, 0.821, 0.703], [5.664, 2.682, 8.43], [5.141, 9.963, 4.517], [5.601, 8.611, 8.146], [1.577, 8.692, 1.444], [4.401, 1.674, 6.346], [3.617, 6.924, 7.879], [0.564, 9.265, 3.872], [9.491, 5.161, 9.311], [0.731, 4.835, 1.341], [10.027, 9.637, 6.626], [5.86, 3.79, 6.024], [3.646, 4.101, 7.272], [6.355, 8.66, 2.534], [7.042, 2.019, 4.397], [3.928, 7.792, 3.521], [2.313, 0.631, 4.853], [6.15, 6.028, 1.554]], "Si": [[4.872, 8.996, 3.123], [0.44, 8.378, 2.584], [9.641, 8.06, 7.139], [4.921, 2.988, 7.048], [6.343, 2.588, 9.913], [6.967, 3.52, 4.885], [9.07, 0.865, 6.868], [8.841, 4.401, 0.301], [7.804, 8.39, 3.21], [6.834, 7.56, 8.007], [9.058, 1.44, 9.921], [2.262, 2.036, 3.91], [3.965, 8.463, 8.171], [2.226, 4.77, 0.769], [7.226, 5.541, 2.635], [2.861, 9.49, 0.818], [6.177, 5.474, 0.006], [10.228, 5.353, 2.664]]}}, "run_times": ["a learned potential's quench at 7 K/ps in LAMMPS, 4 melts to a run, 4 runs (396 to 404 atoms): 4,664 to 5,535 s each on 4 vCPUs (AMD EPYC).", "a learned potential's quench of 6 small cells in LAMMPS (80 atoms): 216 s on 4 vCPUs (AMD EPYC).", "r²SCAN relaxation, 6 runs (77 to 82 atoms): 17 to 38 s each on 16 vCPUs (AMD EPYC).", "r²SCAN single point, 6 runs (77 to 82 atoms): 5 to 9 s each on 16 vCPUs (AMD EPYC).", "HSE06 single point, 6 runs (77 to 82 atoms): 16 to 24 s each on 16 vCPUs (AMD EPYC)."]}